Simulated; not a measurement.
{"formula": "Ag5Sn2Te7", "space_group": "C2", "property": "orbital make-up of the electronic states", "method": {"name": "r²SCAN+rVV10, with Löwdin's projections of the states", "program": "our DFT code", "known_error": "In our tests on 61 crystals, our DFT code and VASP agreed within 0.05 eV on a centre and 1 point on a share nine times in ten, but another choice of orbitals often changes a share by 10 to 60% of itself, and typically moves a centre by 0.1 eV, or by 0.3 for an early metal's d and 0.7 for a metal's p."}, "notes": ["Our DFT code projects the states on free atoms' orbitals, made orthogonal by Löwdin's method, and our own script averages over energy, so counts and shares are approximate.", "A shell's centre is the mean energy of the middle 80% of its filled states, over all its element's atoms, and its marks are the means around their 10% and 90% points. Its count includes its share of the bonds, so a formally empty shell has one too.", "Energies are from the Fermi level, and states are counted down to −12 eV, or −17 for Sn 5s, Sn 5p, Te 5s and Te 5p. A shell may have gaps between its marks, so its centre is a mean and needn't be a level. Weight in a distant band can pull a mark far out, and the centre too.", "Densities of states are of both spins, and are converged to about 5%, except beside narrow peaks and in dips. Those at the Fermi level are averaged over about 0.1 eV, so beside a steep edge they take in its tail.", "The rest of the states lies in shells that aren't named, such as most elements' outer s, or in no orbital, as between the atoms. Most metals' empty p shells aren't projected on, so their neighbours' counts and shares take in part of that weight.", "These states are calculated without spin–orbit coupling, which would split Sn 5p and Te 5p."], "structure": {"cell": {"a": 14.2, "b": 6.446, "c": 10.03, "beta": 98.82}, "sites": [["Ag", "2a", 0, 0, 0], ["Ag", "4c", 0.1424, 0.0213, 0.4331], ["Ag", "4c", 0.2098, 0.513, 0.1415], ["Sn", "4c", 0.074, 0.498, 0.7203], ["Te", "2b", 0, 0.7613, 0.5], ["Te", "4c", 0.0724, 0.2554, 0.2124], ["Te", "4c", 0.1459, 0.7662, 0.9269], ["Te", "4c", 0.2204, 0.2649, 0.6444]], "relaxed_in": "r²SCAN+rVV10", "starting_structure": "a guess, made by putting other elements into another crystal's structure, and relaxing or resizing it with learned potentials"}, "values": {"filled_shells": {"Ag 4d": {"electrons_per_atom": 9.9, "centre_eV": -4.01, "lower_mark_eV": -4.7, "upper_mark_eV": -2.3}, "Sn 5s": {"electrons_per_atom": 1.4, "centre_eV": -8.05, "lower_mark_eV": -12.0, "upper_mark_eV": -5.0}, "Sn 5p": {"electrons_per_atom": 2.2, "centre_eV": null, "lower_mark_eV": null, "upper_mark_eV": -1.6}, "Te 5s": {"electrons_per_atom": 1.8, "centre_eV": -11.24, "lower_mark_eV": -12.0, "upper_mark_eV": -7.1}, "Te 5p": {"electrons_per_atom": 4.5, "centre_eV": -2.6, "lower_mark_eV": -5.0, "upper_mark_eV": -0.5}}, "states_at_the_fermi_level_per_eV_per_atom": 0.37, "mean_states_per_eV_per_atom_in_ranges_from_the_fermi_level": {"−1.5 to 0 eV": 0.69, "−0.3 to 0 eV": 0.51, "0 to 0.3 eV": 0.23, "0 to 1.5 eV": 0.21}, "shares_at_the_fermi_level_percent": {"Te 5p": 76, "Ag 4d": 18, "Sn 5p": 2, "Te 5s": 1, "the rest": 3}, "states_at_the_fermi_level_per_eV_per_atom_of_its_element": {"Ag 4d": 0.18, "Sn 5s": 0.011, "Sn 5p": 0.042, "Te 5s": 0.004, "Te 5p": 0.56}}, "ground_state": {"method": "r²SCAN+rVV10", "program": "our DFT code", "energy_above_hull_meV_per_atom": 38, "magnetic_order": "none"}, "notes_on_the_results": {"notes": ["Part of Sn 5p lies far down, among the s bands, which pull its lower mark down to −11.3 eV, and can pull its centre too, which comes out at −4.34 eV, so neither is given as a value.", "Within 1.5 eV of the Fermi level the density of states, per eV and atom and averaged over about 0.1 eV, is highest (0.85) at the lower end of that range. Unaveraged, it is under 0.002, as in a gap or a very light band, from about +0.38 to +0.78 eV."]}, "run_times": {"this_property": ["Our DFT code, r²SCAN+rVV10 single point with density of states (14 atoms, 144 k-points, 847-point k-mesh for the density of states): 3.0 min on 16 vCPUs (AMD EPYC)."]}}